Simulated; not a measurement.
{"formula": "MgGa2P2", "space_group": "P6_3/mmc", "property": "plasma frequency and Fermi velocity", "method": {"name": "r²SCAN", "program": "The DFT code and BoltzTraP2 26.3.1", "known_error": "In our tests on 28 metals, its plasma frequencies missed the measured ones by 13% in the median and were mostly too high, most of all in the magnets Fe and FeSn, at 1.7 and 2.6 times the measured."}, "notes": ["BoltzTraP2 interpolated the bands from 600 irreducible k-points. The sums over the Fermi surface are at 300 K, without spin–orbit coupling. The plasma frequency is Drude's, unscreened. All electrons are taken to have one mean free path λ, which isn't calculated. Correlations that make electrons heavier are left out."], "structure": {"cell": {"a": 3.736, "c": 15.901}, "sites": [["Mg", "2a", 0, 0, 0], ["Ga", "4f", "1/3", "2/3", 0.173], ["P", "4f", "1/3", "2/3", 0.6063]], "relaxed_in": "r²SCAN", "starting_structure": "a guess, made by putting other elements into another crystal's structure, and relaxing or resizing it with learned potentials"}, "values": {"plasma_frequency_eV": 1.54, "rms_fermi_velocity_1e5_m_per_s": 5.78, "resistivity_times_mean_free_path_1e-16_ohm_m2": 122, "lowest_plasma_frequency_eV": 1.31, "highest_plasma_frequency_eV": 1.92, "resistivity_times_mean_free_path_along_best_axis_1e-16_ohm_m2": 81.5, "resistivity_times_mean_free_path_along_worst_axis_1e-16_ohm_m2": 164}, "ground_state": {"method": "r²SCAN", "program": "dft", "energy_above_hull_meV_per_atom": 73, "magnetic_order": "none"}, "notes_on_the_results": {"notes": ["The plasma frequency is 1.31 eV in the ab plane and 1.92 along c, with a root mean square of 1.54. On their own k-mesh, these sums have 0.052 states per eV and atom at the Fermi level.", "The resistivity times λ is 164 × 10⁻¹⁶ Ω m² in the ab plane and 81.5 along c, with a harmonic mean of 122."]}, "run_times": {"this_property": ["r²SCAN single point with band energies (10 atoms, 363 k-points, bands at 40 k-points): 9 s on 4 vCPUs (AMD EPYC).", "r²SCAN single point with band energies, 6 runs (10 atoms, 363 k-points): from 7 s (bands at 108 k-points) to 11 s (bands at 600 k-points) on 16 vCPUs (AMD EPYC), summing to 55 s.", "BoltzTraP2, band interpolation and Boltzmann transport, 4 runs (10 atoms): from 3 s (2 bands, 40 irreducible k-points) to 6 s (3 bands, 600 irreducible k-points) on 4 vCPUs (AMD EPYC), summing to 16 s.", "Together these used 16 vCPU-minutes."]}}